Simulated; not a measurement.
{"series": "Pairs of Mo on a site of In with a defect between the sites in bixbyite In2O3, at the charge +1", "what_changes": "the partner", "about": "These values are gathered from the members' own records, and the series may have further members that aren't given here. A pair of members is compared in the methods that have both. The methods disagree on it if two put it in opposite orders, each by more than any stated margin, and it's otherwise too close to tell if one is within that margin. Signs are counted likewise. A percentage is null where the mean size is within the margin. Agreement between methods doesn't show that they're right.", "quantities": [{"quantity": "the relaxation volume with the Fermi level tied to the conduction band's edge, in Å³", "methods_and_checks": ["Plane-wave PAW DFT, from supercells' stresses, with each method on its own lattice. Against measurements, and as a share of their mean size, HSE06 missed the volumes of 12 dopants in Si, Ge, GaAs and diamond by 20% on average, the pressure shifts of 16 levels in Si, Ge, GaAs and InP by 19%, and the traceless dipoles of 6 defects in Si and diamond by 26%, with every clear sign right. Most of those levels' shifts are largely the band's own. No other host was checked, and so no oxide or nitride."], "members": [{"member": "an interstitial F", "HSE06": 7.1, "DD-r²SCAN": 6.9, "r²SCAN": 6.9}, {"member": "an interstitial O", "HSE06": 8.1, "DD-r²SCAN": 7.4, "r²SCAN": 7.5}], "agreement": {"margin": 0.7, "all methods": {"on_each_member's_sign": {"agree": 2, "disagree": 0}, "on_each_pair's_order": {"agree": 0, "disagree": 0, "too_close_to_tell": 1}}, "DD-r²SCAN against HSE06": {"on_each_member's_sign": {"agree": 2, "disagree": 0}, "on_each_pair's_order": {"agree": 0, "disagree": 0, "too_close_to_tell": 1}, "mean_difference": -0.45, "mean_absolute_difference_as_percent_of_the_mean_size": 5.9, "mean_absolute_difference_in_changes_between_members_as_percent_of_their_mean_size": 50.0}, "r²SCAN against HSE06": {"on_each_member's_sign": {"agree": 2, "disagree": 0}, "on_each_pair's_order": {"agree": 0, "disagree": 0, "too_close_to_tell": 1}, "mean_difference": -0.4, "mean_absolute_difference_as_percent_of_the_mean_size": 5.3, "mean_absolute_difference_in_changes_between_members_as_percent_of_their_mean_size": 40.0}}}]}